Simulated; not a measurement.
{"material": "Fm-3m VN(100) on I4₁/amd CaCrO₄(101)", "family": "metals on semiconductors and insulators", "design": {"substrate": "CaCrO4", "film": "VN", "fit": 1}, "method": "One abrupt interface between two stoichiometric slabs in vacuum, at 0 K, with the film strained to the substrate. Indices are on the axes of each space group's standard setting. Each crystal was relaxed beforehand in r²SCAN+rVV10 in VASP. The learned potential PET-MAD ranked its faces and endings, and with D3 chose the arrangement, and but for magnetic metals and some other magnets set the film's thinning and inner displacements and each slab's far face, which DFT holds as they are. r²SCAN+rVV10 in our DFT code (PAW, 480 eV, dipole correction) relaxed up to 6 Å on each side of the interface, and the same atoms of each slab alone, for up to three pairs of endings. The values are those of the pair with the highest work of separation less the cost of its two cuts, which is the potential's less what the bare slabs gain in DFT. Band edges are those of the unstrained bulk crystals in HSE06, plus any spin–orbit shift from r²SCAN in VASP, lined up by the atoms' potentials in each slab's middle, and followed to the interface along any field there.", "check_against_measurements": {"summary": "The barriers were compared with published measurements on 249 pairs, whatever face was measured and with a pair's two barriers related by its measured gap, and were 0.45 eV off for electrons and 0.53 for holes (root mean square), with the largest misses on wide gaps. Their differences between two substrates under one metal beat predicting none, though for electrons only narrowly without the gaps of over 5 eV, but those between two metals on one substrate didn't: they were 0.44 eV off against 0.38, though 70% of those measured at 0.2 eV or more had the right sign. The works were compared with those of 62 pairs, mostly from liquid drops on ceramics or glass and then raised by 28% (the median by which the solid metals' calculated surface energies exceed their liquids' measured surface tensions), and were 0.76 J/m² too high on average, most of all on nitrides, SiC and diamond, and their differences were worse than predicting none (1.04 against 0.54 J/m²). The dipole is unchecked. Where two metals' barriers were calculated to differ by 0.65 eV or more, the measured difference was typically a third of that, so a ranking of metals is the calculation's, and may not hold in real contacts. The 25 electron barriers that were calculated at 0.6 eV or less, with 1.5 eV or more for holes, were 0.5 eV too low on average. About a fifth of the library was added after this comparison: most of its magnets, ordered alloys and semimetals, every crystal of over 24 atoms, and those with Pr, Nd or a noble gas. Eleven electron barriers with those metals, seven of them Cr's, were then 0.77 eV off, or 0.43 without Cr on BN, which was 2.2 eV too low. Three more were stopped unfinished.", "properties": {"electron barrier": {"bar": "missed, with an error in a change of substrate of 0.63 eV, against a bar of 0.40 and 1.31 for predicting no change", "least_change_taken_as_resolved": "0.65 eV"}, "hole barrier": {"bar": "missed, with an error in a change of substrate of 0.80 eV, against a bar of 0.40 and 1.71 for predicting no change", "least_change_taken_as_resolved": "0.8 eV"}}, "failed": {"a barrier's change between two metals on one substrate": "an error of 0.44 eV, against a bar of 0.40 and 0.38 for predicting no change", "work of separation": "an error in a change of 1.04 J/m², against a bar of 0.45 and 0.54 for predicting no change"}}, "known_limit": "Against measurements of liquid metals on crystals with a gap, this method's works of separation did worse than predicting no change. They are those of ideal, clean faces, and can be many times the measured ones, above all on diamond, SiC and nitrides. Our DFT code often warns that a k-mesh, which is shifted off Γ, lacks the crystal's symmetry. For 107 bulk crystals with that warning, the HSE06 gaps were within 0.1 eV of VASP's. Its effect on the slabs is untested.", "warnings": ["VN is taken to have no magnetic order, and so has no spin here, whether or not r²SCAN would give it a moment.", "Nothing tests how far the two crystals would react in time, or whether this interface could be grown. Other faces, endings or oxygen contents can give very different values."], "caution": "Some of these results are doubtful; see the notes after them.", "substrate": {"formula": "CaCrO4", "space_group": "I4_1/amd", "lattice_lengths_A": [7.217, 7.217, 6.256], "face": "(101)", "cells_in_the_ending": 1, "outer_planes_before_relaxing": "Ca, O₂ at 0.4 Å, O at 0.7 Å, CrO at 1.1 Å", "on_the_relaxed_bare_face": "each element's outermost atom lies at a depth of 0.0 Å for O, 0.0 Å for Ca and 0.7 Å for Cr", "hse06_gap_eV": 3.56, "r2scan_rvv10_gap_without_spin_orbit_coupling_eV": 2.47, "spin_orbit_coupling_included": false, "bare_ionisation_energy_eV": 6.81, "bare_electron_affinity_eV": 3.25}, "film": {"formula": "VN", "space_group": "Fm-3m", "lattice_lengths_A": [4.099, 4.099, 4.099], "face": "(100)", "cells_in_the_ending": 1, "outer_planes_before_relaxing": "VN, VN at 2.0 Å", "on_the_relaxed_bare_face": "each element's outermost atom lies at a depth of 0.0 Å for N and 0.3 Å for V", "note": "The lattice lengths are the unstrained crystal's, and the bare levels the strained film's.", "bare_work_function_eV": 3.62}, "fit": "8 cells of VN(100) on 2 of CaCrO₄(101), with [01-1] along [1-1-1], in 68.9 Å² and 192 atoms; the film is strained by +3.6% and −1.0% in the plane and −0.5% along its normal", "values": {"electron_barrier_eV": 0.19, "hole_barrier_eV": 3.37, "work_of_separation_J_per_m2": 1.21, "shortest_distance_across_A": 1.95, "interface_dipole_eV": 0.18}, "standard_errors": {"electron_barrier_eV": 0.2, "hole_barrier_eV": 0.2, "interface_dipole_eV": 0.2}, "definitions": {"electron_barrier_eV": "The substrate's conduction edge less the Fermi level.", "hole_barrier_eV": "The Fermi level less the substrate's valence edge.", "work_of_separation_J_per_m2": "The energy to part the interface into two relaxed slabs, with the film still strained.", "shortest_distance_across_A": "The shortest distance between an atom of the substrate and one of the film.", "interface_dipole_eV": "How far joining raises the film's levels against the substrate's, from where a common vacuum level puts them.", "standard_errors": "Rough allowances for tied endings, a field in a slab, charge in r²SCAN's bands or a semimetal's gap on the k-mesh. They aren't statistical, and leave out the method's own error."}, "search": ["the learned potential PET-MAD, with D3's dispersion, relaxed 32 placings of 2 pairs of endings, and has a work of separation of 1.36 J/m² for this one", "CaCrO₄ ends, before relaxing and in one cell of its face, in Ca, O₂ at 0.4 Å, O at 0.7 Å, CrO at 1.1 Å", "VN ends, before relaxing and in one cell of its face, in VN, VN at 2.0 Å"], "other_endings": ["in the same DFT with CaCrO₄ ending in O, CrO at 1.7 Å, O₂ at 2.4 Å, Ca at 2.8 Å, which ranks 0.52 J/m² behind: electron barrier 0.25 eV, hole barrier 3.31 eV, dipole −2.79 eV and work of separation 0.76 J/m², with a bare ionisation energy of 9.73 eV for CaCrO₄ and V–O nearest across (its joined cell's furthest atom, of O, moved 0.58 Å; less sure, for charge in r²SCAN's own bands)"], "bonding": "shortest distance across 1.95 Å (V–O, the film's atom first); contacts within 1.17 times their covalent radii and 0.7 Å of both atoms' shortest: V–O 10.2 per nm² at 1.95–2.34 Å, N–Ca 2.9 per nm² at 2.32–2.35 Å", "structure": {"cell_A": [[5.986, 0.0, 0.0], [-2.716, 11.516, 0.0], [0.0, 0.0, 43.2]], "symbols": "Ca O O O O Cr Cr O O O O Ca Ca O O O O Cr Cr O O O O Ca Ca O O O O Cr Cr O O O O Ca Ca O O O O Cr Cr O O O O Ca Ca O O O O Cr Cr O O O O Ca Ca O O O O Cr Cr O O O O Ca Ca O O O O Cr Cr O O O O Ca Ca O O O O Cr Cr O O O O Ca V N V N V N V N V N V N V N V N V N V N V N V N V N V N V N V N V N V N V N V N V N V N V N V N V N V N V N V N V N V N V N V N V N V N V N V N V N V N V N V N V N V N V N V N V N V N V N V N", "substrate_atoms": 96, "positions_from_the_learned_potential_A": [[0.83, 0.63, 6.93], [5.14, 2.22, 6.91], [3.52, 4.34, 6.9], [0.61, 5.0, 7.43], [2.55, 1.91, 7.57], [3.87, 2.92, 7.64], [0.82, 5.15, 9.02], [0.51, 0.39, 9.15], [4.13, 3.13, 9.25], [3.86, 0.03, 9.75], [1.08, 3.7, 9.74], [2.23, 1.68, 10.13], [-0.83, 3.9, 11.3], [3.5, 5.53, 11.73], [0.29, 1.86, 11.73], [3.28, 2.48, 12.06], [0.87, 5.18, 12.4], [0.55, 0.42, 12.5], [3.55, 2.68, 13.68], [4.86, 3.67, 13.77], [0.81, 0.62, 14.12], [2.23, 3.33, 14.44], [3.81, 1.24, 14.44], [0.55, 4.94, 14.86], [1.91, 1.44, 16.04], [0.24, 3.06, 16.46], [4.64, 5.15, 16.46], [0.01, 0.01, 16.79], [3.59, 2.71, 17.13], [4.9, 3.71, 17.22], [0.28, 0.21, 18.41], [1.59, 1.2, 18.5], [-0.82, 3.9, 18.84], [4.95, 0.86, 19.17], [2.17, 4.52, 19.17], [3.3, 2.49, 19.54], [0.24, 4.7, 20.61], [3.09, 0.66, 21.18], [1.42, 2.74, 21.17], [4.25, 3.33, 21.91], [0.43, 0.24, 21.58], [1.71, 1.26, 21.84], [4.07, 3.27, 23.52], [-0.74, 4.34, 24.17], [1.85, 1.38, 23.46], [2.6, 4.01, 24.14], [4.75, 1.78, 24.17], [3.28, 11.41, 23.74], [2.47, 6.39, 6.93], [0.79, 7.97, 6.91], [-0.83, 10.09, 6.9], [2.25, 10.76, 7.43], [-1.8, 7.67, 7.57], [-0.48, 8.68, 7.64], [2.46, 10.91, 9.02], [2.15, 6.14, 9.15], [-0.23, 8.89, 9.25], [-0.5, 5.79, 9.75], [2.71, 9.46, 9.74], [3.86, 7.44, 10.13], [0.81, 9.66, 11.3], [-0.85, 11.29, 11.73], [1.93, 7.62, 11.73], [-1.07, 8.24, 12.06], [2.51, 10.94, 12.4], [2.19, 6.18, 12.5], [-0.81, 8.44, 13.68], [0.51, 9.43, 13.77], [2.45, 6.37, 14.12], [-2.12, 9.08, 14.44], [-0.54, 6.99, 14.44], [2.19, 10.7, 14.86], [3.55, 7.2, 16.04], [1.87, 8.82, 16.46], [0.29, 10.91, 16.46], [1.65, 5.77, 16.79], [-0.76, 8.47, 17.13], [0.55, 9.46, 17.22], [1.91, 5.97, 18.41], [3.23, 6.96, 18.5], [0.81, 9.66, 18.84], [0.59, 6.61, 19.17], [-2.18, 10.28, 19.17], [-1.04, 8.28, 19.6], [1.93, 10.42, 20.64], [-1.27, 6.25, 21.88], [3.24, 8.42, 21.48], [0.28, 9.13, 21.87], [2.02, 6.01, 21.66], [3.26, 6.96, 22.25], [0.32, 9.11, 23.51], [1.81, 9.77, 24.11], [2.83, 7.07, 23.88], [-0.83, 10.17, 24.17], [-0.24, 7.6, 24.15], [0.92, 5.72, 23.62], [0.85, 8.64, 36.06], [2.32, 7.2, 36.3], [-0.67, 7.2, 34.26], [0.86, 8.64, 34.17], [0.85, 8.64, 32.15], [-0.68, 7.2, 32.15], [-0.86, 7.2, 30.13], [0.8, 8.59, 30.18], [0.85, 8.81, 28.21], [-0.6, 7.23, 28.11], [-0.65, 7.3, 26.09], [0.79, 8.65, 26.23], [3.84, 8.64, 36.06], [-0.68, 7.2, 36.3], [2.32, 7.2, 34.26], [3.86, 8.64, 34.17], [3.84, 8.64, 32.15], [2.31, 7.2, 32.15], [2.34, 7.11, 30.15], [3.8, 8.68, 30.13], [3.81, 8.48, 28.05], [2.23, 7.21, 28.07], [2.64, 7.15, 26.08], [3.79, 8.69, 26.08], [3.63, 0.0, 36.06], [2.39, 10.08, 36.3], [-0.6, 10.08, 34.26], [3.65, 0.01, 34.17], [3.64, 0.0, 32.15], [-0.61, 10.08, 32.15], [-0.57, 10.21, 30.14], [3.69, 0.08, 30.13], [0.85, 11.35, 28.11], [-0.72, 10.06, 28.13], [-0.73, 10.21, 26.13], [3.54, 0.03, 26.1], [0.64, 0.0, 36.06], [-0.61, 10.08, 36.3], [2.39, 10.08, 34.26], [0.66, 0.01, 34.17], [0.64, 0.0, 32.15], [2.38, 10.08, 32.15], [2.22, 10.06, 30.12], [0.56, 0.0, 30.14], [0.69, 0.06, 28.04], [2.42, 10.09, 28.1], [2.0, 10.0, 26.14], [0.52, 0.07, 26.05], [3.7, 2.88, 36.06], [5.17, 1.45, 36.3], [2.18, 1.45, 34.26], [3.72, 2.89, 34.17], [3.7, 2.88, 32.15], [2.17, 1.44, 32.15], [2.11, 1.31, 30.19], [3.62, 2.89, 30.17], [3.92, 2.94, 28.2], [2.2, 1.46, 28.14], [2.09, 1.34, 26.27], [3.7, 2.89, 26.27], [0.71, 2.88, 36.06], [2.18, 1.45, 36.3], [5.18, 1.45, 34.26], [0.72, 2.89, 34.17], [0.71, 2.88, 32.15], [5.17, 1.44, 32.15], [5.21, 1.63, 30.17], [0.81, 2.9, 30.12], [0.69, 2.96, 28.04], [5.17, 1.44, 28.13], [5.19, 1.69, 26.13], [0.76, 2.86, 26.01], [3.77, 5.76, 36.06], [-0.74, 4.33, 36.3], [2.25, 4.33, 34.26], [3.79, 5.77, 34.17], [3.77, 5.76, 32.15], [2.24, 4.32, 32.15], [2.26, 4.5, 30.18], [3.83, 5.71, 30.12], [3.81, 5.98, 28.08], [2.29, 4.35, 28.11], [2.19, 4.15, 26.1], [3.89, 5.77, 26.1], [0.78, 5.76, 36.06], [2.25, 4.33, 36.3], [-0.74, 4.33, 34.26], [0.79, 5.77, 34.17], [0.78, 5.76, 32.15], [-0.75, 4.32, 32.15], [-0.74, 4.15, 30.18], [0.73, 5.77, 30.13], [0.78, 5.64, 27.97], [-0.75, 4.39, 28.15], [-0.62, 4.37, 26.12], [0.9, 5.78, 26.01]], "relaxed_positions_A": [[0.83, 0.63, 6.93], [5.14, 2.22, 6.91], [3.52, 4.34, 6.9], [0.61, 5.0, 7.43], [2.55, 1.91, 7.57], [3.87, 2.92, 7.64], [0.82, 5.15, 9.02], [0.51, 0.39, 9.15], [4.13, 3.13, 9.25], [3.86, 0.03, 9.75], [1.08, 3.7, 9.74], [2.23, 1.68, 10.13], [-0.83, 3.9, 11.3], [3.5, 5.53, 11.73], [0.29, 1.86, 11.73], [3.28, 2.48, 12.06], [0.87, 5.18, 12.4], [0.55, 0.42, 12.5], [3.55, 2.68, 13.68], [4.86, 3.67, 13.77], [0.81, 0.62, 14.12], [2.23, 3.33, 14.44], [3.81, 1.24, 14.44], [0.55, 4.94, 14.86], [1.91, 1.44, 16.04], [0.24, 3.06, 16.46], [4.64, 5.15, 16.46], [0.01, 0.01, 16.79], [3.59, 2.71, 17.13], [4.9, 3.71, 17.22], [0.28, 0.21, 18.41], [1.59, 1.2, 18.5], [-0.82, 3.9, 18.84], [4.95, 0.86, 19.17], [2.17, 4.52, 19.17], [3.3, 2.5, 19.57], [0.23, 4.71, 20.61], [3.13, 0.7, 21.23], [1.46, 2.78, 21.18], [4.3, 3.4, 21.88], [0.47, 0.28, 21.56], [1.74, 1.31, 21.87], [4.1, 3.37, 23.51], [-0.72, 4.45, 24.14], [1.84, 1.43, 23.5], [2.61, 4.07, 24.11], [4.78, 1.88, 24.17], [3.23, 11.48, 23.68], [2.47, 6.39, 6.93], [0.79, 7.97, 6.91], [-0.83, 10.09, 6.9], [2.25, 10.76, 7.43], [-1.8, 7.67, 7.57], [-0.48, 8.68, 7.64], [2.46, 10.91, 9.02], [2.15, 6.14, 9.15], [-0.23, 8.89, 9.25], [-0.5, 5.79, 9.75], [2.71, 9.46, 9.74], [3.86, 7.44, 10.13], [0.81, 9.66, 11.3], [-0.85, 11.29, 11.73], [1.93, 7.62, 11.73], [-1.07, 8.24, 12.06], [2.51, 10.94, 12.4], [2.19, 6.18, 12.5], [-0.81, 8.44, 13.68], [0.51, 9.43, 13.77], [2.45, 6.37, 14.12], [-2.12, 9.08, 14.44], [-0.54, 6.99, 14.44], [2.19, 10.7, 14.86], [3.55, 7.2, 16.04], [1.87, 8.82, 16.46], [0.29, 10.91, 16.46], [1.65, 5.77, 16.79], [-0.76, 8.47, 17.13], [0.55, 9.46, 17.22], [1.91, 5.97, 18.41], [3.23, 6.96, 18.5], [0.81, 9.66, 18.84], [0.59, 6.61, 19.17], [-2.18, 10.28, 19.17], [-1.04, 8.27, 19.65], [1.94, 10.45, 20.63], [-1.24, 6.35, 21.71], [3.2, 8.49, 21.38], [0.26, 9.18, 21.79], [2.04, 6.05, 21.59], [3.28, 7.01, 22.14], [0.29, 9.19, 23.44], [1.76, 9.85, 24.05], [2.92, 7.14, 23.77], [-0.89, 10.19, 24.12], [-0.16, 7.66, 24.09], [0.99, 5.76, 23.57], [0.82, 8.76, 36.05], [2.29, 7.32, 36.29], [-0.7, 7.32, 34.25], [0.83, 8.76, 34.16], [0.82, 8.76, 32.14], [-0.71, 7.32, 32.14], [-0.87, 7.29, 30.14], [0.75, 8.75, 30.16], [0.83, 8.96, 28.17], [-0.6, 7.34, 28.08], [-0.52, 7.31, 26.04], [0.76, 8.78, 26.22], [3.81, 8.76, 36.05], [-0.71, 7.32, 36.29], [2.29, 7.32, 34.25], [3.82, 8.76, 34.16], [3.81, 8.76, 32.14], [2.28, 7.32, 32.14], [2.29, 7.37, 30.16], [3.83, 8.8, 30.12], [3.81, 8.57, 28.06], [2.19, 7.33, 28.07], [2.63, 7.25, 26.09], [3.78, 8.75, 26.08], [3.6, 0.12, 36.05], [2.36, 10.2, 36.29], [-0.63, 10.2, 34.25], [3.62, 0.13, 34.16], [3.6, 0.12, 32.14], [-0.64, 10.2, 32.14], [-0.65, 10.43, 30.18], [3.71, 0.15, 30.12], [0.85, 11.46, 28.11], [-0.75, 10.19, 28.11], [-0.92, 10.24, 26.1], [3.45, 0.1, 26.08], [0.61, 0.12, 36.05], [-0.64, 10.2, 36.29], [2.36, 10.2, 34.25], [0.62, 0.13, 34.16], [0.61, 0.12, 32.14], [2.35, 10.2, 32.14], [2.31, 10.09, 30.08], [0.5, 0.13, 30.09], [0.65, 0.22, 27.94], [2.44, 10.2, 28.07], [1.95, 10.18, 26.14], [0.42, 0.14, 25.94], [3.67, 3.0, 36.05], [5.14, 1.57, 36.29], [2.15, 1.57, 34.25], [3.69, 3.01, 34.16], [3.67, 3.0, 32.14], [2.14, 1.56, 32.14], [2.1, 1.33, 30.18], [3.59, 2.97, 30.16], [3.86, 3.1, 28.19], [2.17, 1.58, 28.13], [2.07, 1.39, 26.21], [3.71, 3.0, 26.26], [0.68, 3.0, 36.05], [2.15, 1.57, 36.29], [5.15, 1.57, 34.25], [0.69, 3.01, 34.16], [0.68, 3.0, 32.14], [5.14, 1.56, 32.14], [5.17, 1.76, 30.15], [0.8, 3.0, 30.13], [0.67, 3.04, 28.12], [5.13, 1.56, 28.09], [5.28, 1.78, 26.08], [0.74, 2.99, 26.04], [3.74, 5.88, 36.05], [-0.78, 4.44, 36.29], [2.22, 4.44, 34.25], [3.76, 5.88, 34.16], [3.74, 5.88, 32.14], [2.21, 4.44, 32.14], [2.35, 4.55, 30.12], [3.78, 5.87, 30.1], [3.78, 6.11, 28.01], [2.25, 4.47, 28.08], [2.18, 4.22, 26.07], [3.9, 5.88, 26.05], [0.75, 5.88, 36.05], [2.22, 4.44, 36.29], [-0.77, 4.44, 34.25], [0.76, 5.88, 34.16], [0.75, 5.88, 32.14], [-0.78, 4.44, 32.14], [-0.76, 4.23, 30.16], [0.77, 5.87, 30.13], [0.71, 5.8, 27.9], [-0.78, 4.52, 28.13], [-0.67, 4.61, 26.09], [0.96, 5.89, 25.92]], "largest_force_eV_per_A": 0.06}, "notes_on_the_results": {"warnings": ["The Fermi level has reached r²SCAN's own conduction band, whose carriers hold it back, so the barriers are less sure. The edges are read just behind the relaxed atoms."]}, "run_times": ["structure search with the learned potential PET-MAD and D3 (192 atoms): 635 s on 16 vCPUs (AMD EPYC).", "r²SCAN+rVV10 potentials and edges of a bulk crystal in our DFT code (12 atoms): 6 s on 16 vCPUs (Intel Xeon).", "HSE06 band edges of a bulk crystal in our DFT code (12 atoms): 11 s on 16 vCPUs (Intel Xeon).", "r²SCAN+rVV10 relaxation of a slab in our DFT code, 6 runs (96 to 192 atoms): 73 to 2,587 s each on 16 vCPUs (AMD EPYC, Intel Xeon).", "r²SCAN+rVV10 single point of a slab in our DFT code, 2 runs (192 atoms): 443 to 477 s each on 60 vCPUs (Intel Xeon).", "r²SCAN+rVV10 single point of a slab in our DFT code, 3 runs (96 atoms): 89 to 158 s each on 16 vCPUs (AMD EPYC, Intel Xeon)."]}